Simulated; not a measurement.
{"series": "Adsorption of Hf(NMe2)4 on hexagonal La₂O₃(0001)", "what_changes": "how the surface is ended", "about": "These values are gathered from the members' own records, and the series may have further members that aren't given here. A pair of members is compared in the methods that have both. The methods disagree on it if two put it in opposite orders, each by more than any stated margin, and it's otherwise too close to tell if one is within that margin. Signs are counted likewise. A percentage is null where the mean size is within the margin. Agreement between methods doesn't show that they're right.", "quantities": [{"quantity": "adsorption energy, in eV", "methods_and_checks": ["Plane-wave PAW DFT, with one adsorbate in a periodic slab's cell. A learned potential proposed the poses, r²SCAN+rVV10 relaxed the best, and the other functionals took its lowest structure, which they relaxed again on metals and left as it was elsewhere, so another form may be lower in them. Each value is for the lowest structure found in which the adsorbate stays whole, counted from the clean slab and the free adsorbate, and is negative for binding. A member that reacted in every start, or in effect in its lowest structure, is missing. Reactions weren't searched for and no barrier was calculated, so a member with no remark on a lower product may be only metastable too. Members can also differ in their cell, as each one's coverage shows, and unlike surfaces in their slab's thickness and in how fully they're ended."], "members": [{"member": "bare hexagonal La₂O₃(0001)", "note": "0.8 per nm²; Hf bonded to the surface's O at 2.11 Å; its class is unchecked against measurements", "r²SCAN+rVV10": -2.66, "rev-vdW-DF2": -2.14, "RPBE-D3": -2.04, "HSE06-D3": -3.09, "ωB97M-V": -2.8}, {"member": "fluorinated hexagonal La₂O₃(0001), with 15.0 F per nm²", "note": "0.8 per nm²; N bonded to the surface's La at 2.63 Å; counted from a metastable form of the clean slab; its class is unchecked against measurements", "r²SCAN+rVV10": -1.98, "rev-vdW-DF2": -1.51, "RPBE-D3": -1.41, "HSE06-D3": -2.08, "ωB97M-V": -2.03}, {"member": "hydroxylated hexagonal La₂O₃(0001), with 10.0 OH per nm²", "note": "0.8 per nm²; Hf bonded to the surface's O at 2.19 Å, hydrogen-bonded; counted from a metastable form of the clean slab; its class is unchecked against measurements", "r²SCAN+rVV10": -2.16, "rev-vdW-DF2": -1.7, "RPBE-D3": -1.93, "HSE06-D3": -2.35, "ωB97M-V": -2.21}], "agreement": {"margin": 0.05, "all methods": {"on_each_member's_sign": {"agree": 3, "disagree": 0}, "on_each_pair's_order": {"agree": 3, "disagree": 0}}, "rev-vdW-DF2 against r²SCAN+rVV10": {"on_each_member's_sign": {"agree": 3, "disagree": 0}, "on_each_pair's_order": {"agree": 3, "disagree": 0}, "mean_difference": 0.483, "mean_absolute_difference_as_percent_of_the_mean_size": 21.3, "mean_absolute_difference_in_changes_between_members_as_percent_of_their_mean_size": 8.8}, "RPBE-D3 against r²SCAN+rVV10": {"on_each_member's_sign": {"agree": 3, "disagree": 0}, "on_each_pair's_order": {"agree": 3, "disagree": 0}, "mean_difference": 0.473, "mean_absolute_difference_as_percent_of_the_mean_size": 20.9, "mean_absolute_difference_in_changes_between_members_as_percent_of_their_mean_size": 57.4}, "HSE06-D3 against r²SCAN+rVV10": {"on_each_member's_sign": {"agree": 3, "disagree": 0}, "on_each_pair's_order": {"agree": 3, "disagree": 0}, "mean_difference": -0.24, "mean_absolute_difference_as_percent_of_the_mean_size": 10.6, "mean_absolute_difference_in_changes_between_members_as_percent_of_their_mean_size": 48.5}, "ωB97M-V against r²SCAN+rVV10": {"on_each_member's_sign": {"agree": 3, "disagree": 0}, "on_each_pair's_order": {"agree": 3, "disagree": 0}, "mean_difference": -0.08, "mean_absolute_difference_as_percent_of_the_mean_size": 3.5, "mean_absolute_difference_in_changes_between_members_as_percent_of_their_mean_size": 13.2}}}]}